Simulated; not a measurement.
{"series": "Selective deposition: each precursor on a layer of IiPr [1,3-diisopropylimidazol-2-ylidene] on bare TiN(100)", "what_changes": "the precursor", "about": "These values are gathered from the members' own records, and the series may have further members that aren't given here. A pair of members is compared in the methods that have both. The methods disagree on it if two put it in opposite orders, each by more than any stated margin, and it's otherwise too close to tell if one is within that margin. Signs are counted likewise. A percentage is null where the mean size is within the margin. Agreement between methods doesn't show that they're right.", "quantities": [{"quantity": "the whole precursor's adsorption energy on the full layer, in eV", "methods_and_checks": ["Plane-wave PAW DFT on slabs in the DFT code. Learned potentials proposed the structures, r²SCAN+rVV10 converged them, and any other method is a single point on those. Energies have no zero-point terms. Each member has the fastest of its searched reactions, by transition-state theory at 250 °C and 10 Pa, so the sort can change along the series. A product can fall back until its by-product leaves, or until a further step uses it up, which is assumed to take a second. An H atom that splits off an arriving molecule on a metal is assumed not to return. The layer is one packing in a small periodic cell, on an ideal slab, and a missing molecule repeats in every cell. A real layer has a range of gaps, and boundaries and dirt, and can spread aside to make room. A co-reactant can also change it, as by hydrolysing a silane's remaining ligands. So these numbers don't say whether a real film grows. No barrier in a layer has been checked against a measurement. Forty cases on layers were searched again, from another seed and with twice the effort. In r²SCAN+rVV10, 76 bound states moved by 0.06 eV on average (5% of the binding), and three were lower by 0.2 to 0.9 eV. 126 reactions' tops moved by 0.15 eV (13% of their mean distance from the gas's level): 12 were lower by 0.2 to 1.3 eV, and 14 higher by 0.2 to 1.0. So the fastest rate at 250 °C moved over a hundredfold on 17 of 75 faces. Both searches share their potentials and their rules for sites, and can miss the same path. These are calculated steps on ideal slabs, and no forecast of whether or where a film grows, even where the methods agree. A rule that we built on such steps called 22 of 50 published cases of selective deposition rightly (44%), where always saying “no selectivity” gets 25."], "members": [{"member": "MoCl₅ [molybdenum pentachloride]", "r²SCAN+rVV10": -4.45, "rev-vdW-DF2": -3.32, "optB88-vdW": -3.75}, {"member": "MoO₂Cl₂ [dichlorodioxomolybdenum]", "r²SCAN+rVV10": -4.01, "rev-vdW-DF2": -3.33, "optB88-vdW": -3.62}, {"member": "Ru(EtCp)₂ [bis(ethylcyclopentadienyl)ruthenium]", "r²SCAN+rVV10": -0.93, "rev-vdW-DF2": -0.82, "optB88-vdW": -1.16}]}, {"quantity": "the energy of the fastest reaction's top on the full layer, from the reactants, in eV"}, {"quantity": "the whole precursor's adsorption energy on the layer with one molecule missing, in eV", "methods_and_checks": ["Plane-wave PAW DFT on slabs in the DFT code. Learned potentials proposed the structures, r²SCAN+rVV10 converged them, and any other method is a single point on those. Energies have no zero-point terms. Each member has the fastest of its searched reactions, by transition-state theory at 250 °C and 10 Pa, so the sort can change along the series. A product can fall back until its by-product leaves, or until a further step uses it up, which is assumed to take a second. An H atom that splits off an arriving molecule on a metal is assumed not to return. The layer is one packing in a small periodic cell, on an ideal slab, and a missing molecule repeats in every cell. A real layer has a range of gaps, and boundaries and dirt, and can spread aside to make room. A co-reactant can also change it, as by hydrolysing a silane's remaining ligands. So these numbers don't say whether a real film grows. No barrier in a layer has been checked against a measurement. Forty cases on layers were searched again, from another seed and with twice the effort. In r²SCAN+rVV10, 76 bound states moved by 0.06 eV on average (5% of the binding), and three were lower by 0.2 to 0.9 eV. 126 reactions' tops moved by 0.15 eV (13% of their mean distance from the gas's level): 12 were lower by 0.2 to 1.3 eV, and 14 higher by 0.2 to 1.0. So the fastest rate at 250 °C moved over a hundredfold on 17 of 75 faces. Both searches share their potentials and their rules for sites, and can miss the same path. These are calculated steps on ideal slabs, and no forecast of whether or where a film grows, even where the methods agree. A rule that we built on such steps called 22 of 50 published cases of selective deposition rightly (44%), where always saying “no selectivity” gets 25."], "members": [{"member": "MoCl₅ [molybdenum pentachloride]", "r²SCAN+rVV10": -6.72, "rev-vdW-DF2": -5.81, "optB88-vdW": -6.1}, {"member": "MoO₂Cl₂ [dichlorodioxomolybdenum]", "r²SCAN+rVV10": -5.14, "rev-vdW-DF2": -4.39, "optB88-vdW": -4.66}, {"member": "Ru(EtCp)₂ [bis(ethylcyclopentadienyl)ruthenium]", "r²SCAN+rVV10": -1.18, "rev-vdW-DF2": -0.98, "optB88-vdW": -1.33}]}, {"quantity": "the energy of the fastest reaction's top on the layer with one molecule missing, from the reactants, in eV"}]}